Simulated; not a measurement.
{"material": "amorphous Al₃₅Si₂₅Mg₂₂La₁₈ oxide", "family": "silicate, aluminate and oxynitride glasses", "design": {"Al": 35, "Mg": 22, "Sr": 0, "La": 18, "Y": 0, "Sc": 0, "Ta": 0, "Ti": 0, "nitrogen": 0}, "nominal_atomic_percent": {"Al": 13.92, "Si": 9.94, "Mg": 8.75, "La": 7.16, "O": 60.24}, "method": "One small cell of this glass, which a learned potential quenched from the melt. r²SCAN in the DFT code relaxed the atoms without spin, in a cell whose volume the potential had set, and HSE06 was run on the result. A gap lies between a cell's highest filled and lowest empty levels at Γ, so tail and defect states count. The formation energy is from the elements' crystals and O₂ and N₂ molecules, with no correction. The quench is many orders of magnitude faster than any real melt's, and the glass has no hydrogen or pores, so a deposited film may be denser or lighter. This composition may crystallise or unmix when it is really melted.", "check_against_measurements": "None of these values has been checked against measurements.", "atoms_in_the_cell": {"Al": 10, "La": 6, "Mg": 7, "O": 47, "Si": 8}, "shows_crystalline_order": false, "formation_energy_ev_per_atom": -3.184, "r2scan_gap_ev": 4.003, "hse06_gap_ev": 5.149, "relaxation": {"converged": true, "steps": 7, "energy_change_ev": -0.085, "largest_force_left_ev_per_angstrom": 0.043}, "structure_from_the_learned_potential": {"cubic_cell_side_angstrom": 10.126, "positions_angstrom": {"Al": [[5.597, 6.316, 6.152], [9.156, 1.406, 0.611], [0.293, 8.458, 3.563], [4.269, 3.479, 1.516], [9.74, 3.364, 3.113], [0.7, 8.39, 6.786], [7.588, 4.145, 7.706], [7.801, 8.337, 7.62], [0.985, 1.184, 8.196], [7.649, 3.804, 0.712]], "La": [[8.435, 6.109, 4.896], [9.124, 1.403, 5.484], [5.802, 9.202, 0.307], [2.407, 5.477, 4.452], [2.939, 6.458, 9.611], [2.911, 1.346, 4.011]], "Mg": [[3.173, 3.387, 8.605], [4.285, 0.926, 7.793], [9.254, 6.377, 9.19], [2.441, 0.792, 0.464], [6.62, 2.985, 3.57], [5.63, 8.397, 4.404], [5.054, 6.023, 2.541]], "O": [[3.862, 4.502, 2.882], [3.234, 7.068, 2.549], [8.613, 5.36, 0.941], [6.955, 7.883, 6.167], [4.338, 7.642, 5.847], [2.643, 1.464, 8.734], [4.132, 9.41, 3.437], [7.403, 1.197, 3.692], [0.468, 0.95, 9.904], [9.067, 9.511, 3.849], [0.688, 6.459, 0.358], [6.15, 3.551, 1.673], [0.386, 2.612, 7.312], [7.448, 2.431, 7.23], [5.123, 2.544, 4.72], [3.398, 9.125, 0.849], [3.462, 10.106, 6.229], [9.659, 7.131, 2.7], [1.621, 9.28, 2.782], [5.405, 6.642, 0.565], [4.404, 5.024, 5.749], [2.715, 3.22, 5.375], [1.814, 4.745, 8.115], [3.721, 4.319, 0.06], [0.686, 7.778, 5.12], [9.246, 4.702, 8.097], [0.469, 0.012, 6.969], [5.751, 1.115, 9.117], [7.807, 10.054, 8.117], [0.48, 2.059, 3.883], [8.364, 3.835, 4.116], [9.019, 2.851, 1.596], [7.026, 5.223, 6.505], [4.52, 2.857, 7.309], [5.06, 6.216, 8.085], [0.382, 4.901, 5.802], [6.876, 4.673, 9.306], [2.262, 7.933, 7.494], [9.45, 7.669, 7.633], [8.24, 0.105, 1.313], [6.094, 6.427, 4.19], [7.996, 2.252, 9.658], [7.291, 7.335, 9.068], [6.644, 8.901, 2.727], [0.57, 4.797, 2.632], [3.45, 1.912, 1.725], [4.536, 8.977, 8.297]], "Si": [[6.112, 6.159, 9.295], [7.816, 9.989, 2.884], [3.122, 8.676, 2.42], [4.296, 3.409, 5.811], [3.666, 8.647, 6.943], [7.193, 1.4, 8.486], [0.508, 4.26, 7.285], [9.986, 5.921, 1.655]]}}, "structure_relaxed_by_dft": {"cubic_cell_side_angstrom": 10.126, "positions_angstrom": {"Al": [[5.569, 6.29, 6.153], [9.147, 1.416, 0.601], [0.317, 8.472, 3.555], [4.255, 3.464, 1.521], [9.736, 3.366, 3.106], [0.729, 8.397, 6.778], [7.572, 4.154, 7.72], [7.81, 8.362, 7.599], [0.99, 1.186, 8.19], [7.631, 3.812, 0.721]], "La": [[8.425, 6.132, 4.875], [9.134, 1.444, 5.464], [5.781, 9.221, 0.356], [2.4, 5.436, 4.447], [2.927, 6.443, 9.643], [2.96, 1.301, 4.039]], "Mg": [[3.182, 3.391, 8.6], [4.287, 0.934, 7.793], [9.236, 6.395, 9.178], [2.436, 0.779, 0.47], [6.604, 2.953, 3.579], [5.64, 8.388, 4.398], [5.056, 6.004, 2.541]], "O": [[3.852, 4.484, 2.885], [3.206, 7.036, 2.495], [8.57, 5.381, 0.982], [6.986, 7.924, 6.134], [4.348, 7.642, 5.846], [2.645, 1.465, 8.741], [4.163, 9.363, 3.383], [7.393, 1.174, 3.708], [0.463, 0.942, 9.904], [9.103, 9.536, 3.844], [0.656, 6.459, 0.353], [6.139, 3.561, 1.687], [0.374, 2.611, 7.322], [7.414, 2.448, 7.228], [5.105, 2.527, 4.73], [3.385, 9.089, 0.819], [3.491, 10.097, 6.23], [9.674, 7.144, 2.7], [1.644, 9.291, 2.76], [5.402, 6.657, 0.552], [4.384, 5.007, 5.754], [2.713, 3.192, 5.403], [1.8, 4.737, 8.132], [3.712, 4.32, 0.07], [0.72, 7.792, 5.109], [9.23, 4.696, 8.128], [0.502, 0.025, 6.937], [5.752, 1.132, 9.14], [7.803, 10.084, 8.082], [0.502, 2.081, 3.877], [8.355, 3.804, 4.125], [8.996, 2.852, 1.6], [7.026, 5.236, 6.516], [4.538, 2.859, 7.32], [5.056, 6.225, 8.077], [0.351, 4.9, 5.828], [6.851, 4.684, 9.314], [2.286, 7.958, 7.518], [9.464, 7.692, 7.625], [8.231, 0.123, 1.321], [6.089, 6.418, 4.19], [8.002, 2.26, 9.644], [7.298, 7.349, 9.052], [6.688, 8.866, 2.733], [0.542, 4.806, 2.629], [3.48, 1.877, 1.721], [4.58, 8.99, 8.293]], "Si": [[6.111, 6.185, 9.28], [7.831, 9.982, 2.893], [3.12, 8.643, 2.394], [4.29, 3.394, 5.826], [3.699, 8.647, 6.955], [7.185, 1.415, 8.48], [0.491, 4.257, 7.304], [9.965, 5.932, 1.657]]}}, "run_times": ["a learned potential's quench at 7 K/ps in LAMMPS, 4 melts to a run, 4 runs (397 to 400 atoms): 3,449 to 3,526 s each on 4 vCPUs (AMD EPYC).", "a learned potential's quench of 6 small cells in LAMMPS (78 atoms): 199 s on 4 vCPUs (AMD EPYC).", "r²SCAN relaxation, 6 runs (78 to 83 atoms): 19 to 74 s each on 16 vCPUs (AMD EPYC, Intel Xeon).", "r²SCAN single point, 6 runs (78 to 83 atoms): 6 to 15 s each on 16 vCPUs (AMD EPYC, Intel Xeon).", "HSE06 single point, 6 runs (78 to 83 atoms): 12 to 37 s each on 16 vCPUs (AMD EPYC, Intel Xeon)."]}